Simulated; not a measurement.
{"film": "amorphous In–W oxide (In:W = 5:1)", "defect": "an oxygen vacancy", "series": "Oxygen vacancies in amorphous In–W oxide (In:W = 5:1), from site to site", "method": "Plane-wave PAW DFT in our DFT code, at the one k-point (¼, ¼, ¼) and at the film's own fixed lattice. r²SCAN found the structures, with the middle of a smooth cutoff at 330 eV in the searches and then at 540 eV. HSE06, DD-PBE0 and HISS are single points at those structures, at 510 eV. DD-PBE0 has 1/ε∞ = 0.258 of exact exchange, by the film's calculated ε∞, and HISS is a double range-separated hybrid. An even number of electrons was relaxed without spin, and then tested for a lower magnetic state in r²SCAN, but in the hybrids' single points only at saddles with a narrow gap, and where W has about a fifth or more of r²SCAN's highest filled level. \"HSE06, relaxed\" is no single point, but has each structure converged again in HSE06. At each charge DFT relaxed starting structures about the site, and for a full shell that stayed there a learned potential proposed more. The lowest form at the site was taken, which needn't be the lowest in the cell. Where hops were searched, it then settled, step by step, into any lower minimum that it reaches with its electrons kept, either over less than 0.2 eV or, if that minimum is no hop away, by a way no higher than its lowest hop. Values are for the settled form unless they say otherwise. No search was made for single electrons on one or two W ions, which r²SCAN may not hold. A vacancy lies at that O site of the perfect film which is left over when all O are matched to those by the least movement, so it can move while trapped electrons stay on some of the same metals. An ionised one often settles at another site, and its main level then includes that move. Annealing, which wasn't done, would let an ionised one find lower sites and the glass close up further about it, and so raise its levels. Where no other start held two electrons, some moved metals or an O by 1 to 3 Å to make room for them, and how fast such a form arises is unknown. A hop moves an O or H by over 1.5 Å to another site, or changes what an H is bonded to. It keeps any trapped electrons at every minimum and saddle on its way, and in r²SCAN has a barrier back of at least 0.15 eV. Its barrier is r²SCAN's highest saddle over the start, with no zero-point energy or correction for images. Where it has several, those within 0.1 eV of that one were tested too, and some lower ones, as where its prefactor is large. Its rate adds the waiting time over any of them that lengthens the wait by a quarter or more in some method. An untested one may still be the slowest. A rate is along that one way, and counts no time in any minimum but the start. A hop's end may fall further. A single hop may be undone, so these aren't the activation energies of diffusion. Climbing-image nudged elastic bands (NEBs) ran towards the likeliest neighbouring minima. A saddle was sought at each hump, and any that converged was relaxed down both sides, until saddles, or NEBs with no hump, joined the two ends, or a few rounds had run. The lowest hops found are given, with each sort of end in turn. Rates are from harmonic transition-state theory with quantum modes and no thermal expansion, times Skodje and Truhlar's tunnelling factor for a parabolic barrier. A prefactor is one saddle's rate divided by exp(−barrier/kT), so it includes the zero-point energy, which the barrier leaves out. Every method's rate has r²SCAN's prefactor, in which any other mode within 15 cm⁻¹ of zero counts as 15. The modes are the whole cell's, at the lower cutoff. Structures and charges are r²SCAN's. A metal counts as bonded to O and to H within 2.65 and 2.45 Å for In and 2.55 and 2.25 Å for W. A bond to O is broken or made if it passes that by 0.15 Å on both sides. Coordinates are in Å from the O, the vacant site, the H or the middle of two H.", "film's_making": "The film is modelled by 6 cubic and periodic cells of 165 atoms, with no surface and no hydrogen of their own. They're fully oxidised (In at +3, W at +6), so no cation dopes them, and they have no carriers. A learned potential cooled each from a melt, at 30 K/ps from 1,900 to 700 K, at no pressure. Its cations began mixed at random, and cells so small can't show whether they would separate. r²SCAN relaxed the cells to zero pressure, though a cube keeps a shear stress, mostly of 1 to 2 GPa, and aged them: it put a vacancy (neutral, and +2) or a proton at each O, or a hydride beside each metal atom, relaxed, undid that and relaxed again, and kept forms that were over 0.04 eV lower with no O–O or metal–metal bond. A wider search can still find lower ones. A sputtered or ALD film isn't made so, and its structure may differ.", "known_errors": "A random sample of defects was repeated, across some tens of amorphous oxides of In or Sn with various other cations. At the same structures, 55 r²SCAN barriers differed in VASP by 0.04 eV (root mean square; 5% of their mean). Against the RPA at the same structures, 227 barriers differed by 14% of their mean in r²SCAN, 8% in HSE06, 7% in DD-PBE0 and 18% in HISS (root mean squares). On average r²SCAN's were 7% lower, and HISS's 7% higher. The following tests are of the same methods in amorphous In–Ga–Zn oxides, and not in this film. At 34 sites r²SCAN's search was repeated with twice the effort and another seed. Of their 50 lowest barriers, 37 stayed within 0.05 eV. The rest moved by a median of 24%, and three several-fold, mostly as the defect began in another form. At the full cutoff and with opposite finite differences, 12 hops' r²SCAN prefactors moved by 0.08 of a decade (root mean square; 20%), but the harmonic approximation itself wasn't tested. Converged again in cells eight times as large, in r²SCAN at the lower cutoff, 61 barriers moved by 0.10 eV (root mean square; 12% of their mean), and most where the defect rearranges the film widely. Nine more had saddles whose filled level lay over r²SCAN's conduction edge or within 0.3 eV of it, and at least four of those ionised. Even with their electrons kept at the defect, the nine fell by 25% on average (17% in HSE06 at those structures), and two by over 75%. ", "lab_check": "Nothing that this method gives for defects in this film has been checked against measurements. Against six measured amorphous oxides with Sn or Mg, HSE06's gaps were on average 31% too narrow, and HISS's and DD-PBE0's 12 and 15% off (root mean squares). What follows is of the same method in oxides of In, Ga and Zn alone. We found no measured barrier or rate that is known to be this defect's, so these values are unchecked. Models of films' anneals and transistors' drift that were built on like calculations have missed their tests against measurements.", "cell": {"atoms": "In50 W10 O105", "side_Å": 13.13, "film's_density_g/cm³": 6.73}, "site": "cell 3, site 143 (In2W), an O that was chosen at random, apart from its cell's others", "charges": [{"charge": "+2", "start": {"vacant_O_site_in_the_perfect_film,_which_isn't_the_chosen_one": {"its_metals_(and_how_many_O_each_has)": "W at 1.75 Å (6 O), In at 2.45 Å (6 O)", "Bader_charge_e": -1.01, "electron's_potential_energy_over_the_mean_at_O_eV": -0.47}}, "search": "18 relaxations at neighbouring places, 41 NEBs and 36 saddles", "hops": [{"hop": "the vacancy moves", "saddles_on_the_way": 1, "film's_change": {"furthest_move": "O by 2.19 Å", "move_over_0.5_Å": "7 O and 1 W", "bonds_broken": "5 In–O", "bonds_made": "3 In–O"}, "saddle": {"its_unstable_mode_moves_most": "O", "moving_O's_metals": "W at 1.73 Å (5 O)", "atoms_within_3.5_Å_of_the_moving_O_xyz": "O 0.00 0.00 0.00; W -0.47 -1.55 -0.61; O 0.73 -1.35 -2.15; O -2.26 -1.41 -0.27; O 2.48 -1.03 0.96; O 0.24 -2.86 0.40; O -0.21 2.90 -0.13; O 2.17 1.30 -1.67; In 2.04 0.47 2.32; In -1.63 2.33 -1.50; In 2.99 -0.61 -1.02; O -1.66 -1.78 2.42; In 0.99 0.58 -3.28", "imaginary_wavenumber_cm⁻¹": 62}, "end": {"metals_about_the_emptied_site": "In2W"}, "end_over_the_start_eV": {"r²SCAN": 0.18, "HSE06": 0.22, "DD-PBE0": 0.23, "HISS": 0.29, "HSE06, relaxed": 0.22}, "barrier_eV": {"r²SCAN": 0.35, "HSE06": 0.3, "DD-PBE0": 0.3, "HISS": 0.28, "HSE06, relaxed": 0.3}, "barrier's_range_across_methods": {"eV": 0.06, "percent_of_their_mean": 20}, "zero-point_change_eV": -0.01, "rates": {"100 °C": {"prefactor_THz": 1.9, "log10_of_the_rate_per_second": {"r²SCAN": 7.6, "HSE06": 8.3, "DD-PBE0": 8.2, "HISS": 8.4, "HSE06, relaxed": 8.2}, "range_in_decades": 0.8}, "250 °C": {"prefactor_THz": 1.9, "log10_of_the_rate_per_second": {"r²SCAN": 9.0, "HSE06": 9.4, "DD-PBE0": 9.4, "HISS": 9.5, "HSE06, relaxed": 9.4}, "range_in_decades": 0.6}, "400 °C": {"prefactor_THz": 1.9, "log10_of_the_rate_per_second": {"r²SCAN": 9.7, "HSE06": 10.1, "DD-PBE0": 10.0, "HISS": 10.2, "HSE06, relaxed": 10.0}, "range_in_decades": 0.5}}, "notes": ["In HISS there is little or no barrier back, so the end wouldn't last."]}, {"hop": "the vacancy moves", "saddles_on_the_way": 5, "film's_change": {"furthest_move": "O by 2.28 Å", "move_over_0.5_Å": "7 O and 3 In", "bonds_broken": "4 In–O and 1 W–O", "bonds_made": "5 In–O and 1 W–O"}, "saddle": {"its_unstable_mode_moves_most": "O", "moving_O's_metals": "In at 2.07 Å (5 O), In at 2.15 Å (6 O), W at 2.38 Å (6 O)", "atoms_within_3.5_Å_of_the_moving_O_xyz": "O 0.00 0.00 0.00; In -1.47 1.34 0.61; In 1.40 -0.94 -1.33; W 1.67 -0.25 1.67; O 1.27 -2.02 0.73; O 0.07 -0.46 2.51; In -0.76 -2.20 1.41; O 1.84 1.51 1.68; O 3.05 -0.23 0.17; O -1.05 2.89 -0.94; O 2.30 0.76 -2.23; O -2.07 -1.71 -2.03", "imaginary_wavenumber_cm⁻¹": 75}, "end": {"metals_about_the_emptied_site": "In2W"}, "end_over_the_start_eV": {"r²SCAN": 0.13, "HSE06": 0.28, "DD-PBE0": 0.29, "HISS": 0.46, "HSE06, relaxed": 0.27}, "barrier_eV": {"r²SCAN": 0.56, "HSE06": 0.64, "DD-PBE0": 0.64, "HISS": 0.77}, "barrier's_range_across_methods": {"eV": 0.21, "percent_of_their_mean": 33}, "zero-point_change_eV": -0.04, "rates": {"100 °C": {"prefactor_THz": 13.0, "log10_of_the_rate_per_second": {"r²SCAN": 5.6, "HSE06": 4.5, "DD-PBE0": 4.4, "HISS": 2.7}, "range_in_decades": 2.9}, "250 °C": {"prefactor_THz": 12.0, "log10_of_the_rate_per_second": {"r²SCAN": 7.7, "HSE06": 6.9, "DD-PBE0": 6.9, "HISS": 5.7}, "range_in_decades": 2.1}, "400 °C": {"prefactor_THz": 11.0, "log10_of_the_rate_per_second": {"r²SCAN": 8.9, "HSE06": 8.3, "DD-PBE0": 8.2, "HISS": 7.3}, "range_in_decades": 1.6}}, "notes": ["At the saddle, relaxing in HSE06 led to another structure, with a move of 0.7 Å, so that has no value."]}, {"hop": "the vacancy moves", "saddles_on_the_way": 1, "film's_change": {"furthest_move": "O by 2.93 Å", "move_over_0.5_Å": "10 O, 1 W and 1 In", "bonds_broken": "5 In–O and 1 W–O", "bonds_made": "3 In–O and 1 W–O"}, "saddle": {"its_unstable_mode_moves_most": "O", "moving_O's_metals": "W at 1.86 Å (6 O), W at 2.24 Å (5 O)", "atoms_within_3.5_Å_of_the_moving_O_xyz": "O 0.00 0.00 0.00; W -0.16 -0.65 -1.73; W -0.23 -1.25 1.85; O 1.55 -1.22 1.59; O 0.82 -2.15 -1.07; O -1.95 -0.91 -1.50; O -1.68 -1.84 1.00; O -0.28 0.91 -2.67; In 2.42 1.16 0.92; O 3.09 -0.19 -0.41; O -0.58 -0.15 3.18; O 1.09 2.58 1.74", "imaginary_wavenumber_cm⁻¹": 76}, "end": {"metals_about_the_emptied_site": "In2W"}, "end_over_the_start_eV": {"r²SCAN": -0.1, "HSE06": 0.07, "DD-PBE0": 0.09, "HISS": 0.33}, "barrier_eV": {"r²SCAN": 1.22, "HSE06": 1.46, "DD-PBE0": 1.49, "HISS": 1.82, "HSE06, relaxed": 1.41}, "barrier's_range_across_methods": {"eV": 0.61, "percent_of_their_mean": 41}, "zero-point_change_eV": -0.1, "rates": {"100 °C": {"prefactor_THz": 1200.0, "log10_of_the_rate_per_second": {"r²SCAN": -1.3, "HSE06": -4.7, "DD-PBE0": -5.0, "HISS": -9.5, "HSE06, relaxed": -4.0}, "range_in_decades": 8.2}, "250 °C": {"prefactor_THz": 800.0, "log10_of_the_rate_per_second": {"r²SCAN": 3.2, "HSE06": 0.8, "DD-PBE0": 0.6, "HISS": -2.7, "HSE06, relaxed": 1.3}, "range_in_decades": 5.8}, "400 °C": {"prefactor_THz": 670.0, "log10_of_the_rate_per_second": {"r²SCAN": 5.7, "HSE06": 3.9, "DD-PBE0": 3.7, "HISS": 1.2, "HSE06, relaxed": 4.3}, "range_in_decades": 4.5}}, "notes": ["At the end, relaxing in HSE06 led to another structure, with a move of 0.5 Å, so that has no value."]}]}], "note_on_the_runs": "A run of rough relaxations has up to four, with the time of all and the steps of the longest.", "run_times": ["rough r²SCAN relaxations of a search, in our DFT code, 6 runs (164 atoms): 581 to 3,746 s each on 4 vCPUs (AMD EPYC, Intel Xeon).", "rough r²SCAN bands, with their saddles and descents, in our DFT code, 41 runs (164 atoms): 200 to 5,420 s each on 4 vCPUs (AMD EPYC, Intel Xeon).", "r²SCAN saddle search and single point, in our DFT code, 3 runs (164 atoms): 324 to 808 s each on 8 vCPUs (AMD EPYC, AMD EPYC 9755, Intel Xeon).", "single points in HSE06, DD-PBE0, HISS, with the search for lower states, in our DFT code, 6 runs (164 atoms): 43 to 45 s each on one H100.", "HSE06 saddle search and single point, in our DFT code, 3 runs (164 atoms): 34 to 85 s each on one H100.", "r²SCAN relaxation and single point, in our DFT code, 3 runs (164 atoms): 264 to 370 s each on 8 vCPUs (AMD EPYC, Intel Xeon).", "HSE06 relaxation and single point, in our DFT code, 3 runs (164 atoms): 24 to 28 s each on one H100.", "the whole cell's rough r²SCAN force constants, by finite differences, in our DFT code, 4 runs (164 atoms): 165 to 188 s each on one H100."]}